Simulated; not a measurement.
{"material": "P6₃/mmc Zr₂InN(0001) on Pca2₁ CoAsS(010)", "family": "metals on semiconductors and insulators", "design": {"substrate": "CoAsS", "film": "Zr2InN", "fit": 1}, "method": "One abrupt interface between two stoichiometric slabs in vacuum, at 0 K, with the film strained to the substrate. Indices are on the axes of each space group's standard setting. Each crystal was relaxed beforehand in r²SCAN+rVV10 in VASP. The learned potential PET-MAD ranked its faces and endings, and with D3 chose the arrangement, and but for magnetic metals and some other magnets set the film's thinning and inner displacements and each slab's far face, which DFT holds as they are. r²SCAN+rVV10 in our DFT code (PAW, 480 eV, dipole correction) relaxed up to 6 Å on each side of the interface, and the same atoms of each slab alone, for up to three pairs of endings. The values are those of the pair with the highest work of separation less the cost of its two cuts, which is the potential's less what the bare slabs gain in DFT. Band edges are those of the unstrained bulk crystals in HSE06, plus any spin–orbit shift from r²SCAN in VASP, lined up by the atoms' potentials in each slab's middle, and followed to the interface along any field there.", "check_against_measurements": {"summary": "The barriers were compared with published measurements on 249 pairs, whatever face was measured and with a pair's two barriers related by its measured gap, and were 0.45 eV off for electrons and 0.53 for holes (root mean square), with the largest misses on wide gaps. Their differences between two substrates under one metal beat predicting none, though for electrons only narrowly without the gaps of over 5 eV, but those between two metals on one substrate didn't: they were 0.44 eV off against 0.38, though 70% of those measured at 0.2 eV or more had the right sign. The works were compared with those of 62 pairs, mostly from liquid drops on ceramics or glass and then raised by 28% (the median by which the solid metals' calculated surface energies exceed their liquids' measured surface tensions), and were 0.76 J/m² too high on average, most of all on nitrides, SiC and diamond, and their differences were worse than predicting none (1.04 against 0.54 J/m²). The dipole is unchecked. Where two metals' barriers were calculated to differ by 0.65 eV or more, the measured difference was typically a third of that, so a ranking of metals is the calculation's, and may not hold in real contacts. The 25 electron barriers that were calculated at 0.6 eV or less, with 1.5 eV or more for holes, were 0.5 eV too low on average. About a fifth of the library was added after this comparison: most of its magnets, ordered alloys and semimetals, every crystal of over 24 atoms, and those with Pr, Nd or a noble gas. Eleven electron barriers with those metals, seven of them Cr's, were then 0.77 eV off, or 0.43 without Cr on BN, which was 2.2 eV too low. Three more were stopped unfinished.", "properties": {"electron barrier": {"bar": "missed, with an error in a change of substrate of 0.63 eV, against a bar of 0.40 and 1.31 for predicting no change", "least_change_taken_as_resolved": "0.65 eV"}, "hole barrier": {"bar": "missed, with an error in a change of substrate of 0.80 eV, against a bar of 0.40 and 1.71 for predicting no change", "least_change_taken_as_resolved": "0.8 eV"}}, "failed": {"a barrier's change between two metals on one substrate": "an error of 0.44 eV, against a bar of 0.40 and 0.38 for predicting no change", "work of separation": "an error in a change of 1.04 J/m², against a bar of 0.45 and 0.54 for predicting no change"}}, "known_limit": "Against measurements of liquid metals on crystals with a gap, this method's works of separation did worse than predicting no change. They are those of ideal, clean faces, and can be many times the measured ones, above all on diamond, SiC and nitrides.", "warnings": ["Nothing tests how far the two crystals would react in time, or whether this interface could be grown. Other faces, endings or oxygen contents can give very different values."], "substrate": {"formula": "CoAsS", "space_group": "Pca2_1", "lattice_lengths_A": [5.544, 5.55, 5.539], "face": "(010)", "cells_in_the_ending": 1, "outer_planes_before_relaxing": "S₂, Co₂ at 0.6 Å, As₂ at 1.3 Å, As₂ at 2.8 Å", "on_the_relaxed_bare_face": "each element's outermost atom lies at a depth of 0.0 Å for S, 0.7 Å for Co and 1.2 Å for As", "hse06_gap_eV": 1.78, "r2scan_rvv10_gap_without_spin_orbit_coupling_eV": 1.12, "spin_orbit_coupling_included": true, "bare_ionisation_energy_eV": 6.12, "bare_electron_affinity_eV": 4.33}, "film": {"formula": "Zr2InN", "space_group": "P6_3/mmc", "lattice_lengths_A": [3.285, 3.285, 14.876], "face": "(0001)", "cells_in_the_ending": 1, "outer_planes_before_relaxing": "Zr, N at 1.3 Å, Zr at 2.5 Å", "on_the_relaxed_bare_face": "each element's outermost atom lies at a depth of 0.0 Å for Zr, 1.3 Å for N and 5.0 Å for In", "note": "The lattice lengths are the unstrained crystal's, and the bare levels the strained film's.", "bare_work_function_eV": 4.56}, "fit": "10 cells of Zr₂InN(0001) on 3 of CoAsS(010), with [1-100] along [100], in 92.1 Å² and 224 atoms; the film is strained by +1.1% and −2.6% in the plane and +0.5% along its normal", "values": {"electron_barrier_eV": 0.63, "hole_barrier_eV": 1.16, "work_of_separation_J_per_m2": 3.41, "shortest_distance_across_A": 2.38, "interface_dipole_eV": -0.4}, "standard_errors": {}, "definitions": {"electron_barrier_eV": "The substrate's conduction edge less the Fermi level.", "hole_barrier_eV": "The Fermi level less the substrate's valence edge.", "work_of_separation_J_per_m2": "The energy to part the interface into two relaxed slabs, with the film still strained.", "shortest_distance_across_A": "The shortest distance between an atom of the substrate and one of the film.", "interface_dipole_eV": "How far joining raises the film's levels against the substrate's, from where a common vacuum level puts them."}, "search": ["the learned potential PET-MAD, with D3's dispersion, relaxed 32 placings of 2 pairs of endings, and has a work of separation of 3.55 J/m² for this one", "CoAsS ends, before relaxing and in one cell of its face, in S₂, Co₂ at 0.6 Å, As₂ at 1.3 Å, As₂ at 2.8 Å", "Zr₂InN ends, before relaxing and in one cell of its face, in Zr, N at 1.3 Å, Zr at 2.5 Å"], "other_endings": [], "bonding": "shortest distance across 2.38 Å (Zr–S, the film's atom first); contacts within 1.17 times their covalent radii and 0.7 Å of both atoms' shortest: Zr–S 13.0 per nm² at 2.38–2.89 Å, Zr–Co 14.1 per nm² at 2.86–3.48 Å, Zr–As 6.5 per nm² at 3.15–3.41 Å", "structure": {"cell_A": [[0.0, 5.544, 0.0], [-16.616, 0.0, 0.0], [0.0, 0.0, 50.4]], "symbols": "S S Co Co As As As As Co Co S S S S Co Co As As As As Co Co S S S S Co Co As As As As Co Co S S S S Co Co As As As As Co Co S S S S Co Co As As As As Co Co S S S S Co Co As As As As Co Co S S S S Co Co As As As As Co Co S S S S Co Co As As As As Co Co S S S S Co Co As As As As Co Co S S S S Co Co As As As As Co Co S S S S Co Co As As As As Co Co S S S S Co Co As As As As Co Co S S In Zr N Zr In Zr N Zr In Zr N Zr In Zr N Zr In Zr N Zr In Zr N Zr In Zr N Zr In Zr N Zr In Zr N Zr In Zr N Zr In Zr N Zr In Zr N Zr In Zr N Zr In Zr N Zr In Zr N Zr In Zr N Zr In Zr N Zr In Zr N Zr In Zr N Zr In Zr N Zr", "substrate_atoms": 144, "positions_from_the_learned_potential_A": [[-7.56, 4.84, 7.69], [-10.33, 3.47, 7.69], [-11.11, 5.44, 8.37], [-8.34, 2.87, 8.37], [-8.97, 0.67, 8.88], [-6.21, 2.1, 8.88], [-6.21, 4.87, 10.44], [-8.98, 3.44, 10.44], [-8.31, 0.04, 11.14], [-11.08, 2.73, 11.14], [-10.4, 0.66, 11.73], [-7.63, 2.11, 11.73], [-7.64, 4.89, 13.18], [-10.41, 3.43, 13.18], [-11.07, 5.52, 13.79], [-8.3, 2.8, 13.79], [-8.96, 0.66, 14.51], [-6.19, 2.11, 14.51], [-6.19, 4.88, 15.96], [-8.96, 3.44, 15.96], [-8.3, 0.03, 16.67], [-11.07, 2.74, 16.67], [-10.41, 0.65, 17.29], [-7.64, 2.12, 17.29], [-7.64, 4.89, 18.73], [-10.41, 3.43, 18.73], [-11.07, 5.52, 19.34], [-8.3, 2.8, 19.34], [-8.96, 0.66, 20.06], [-6.19, 2.11, 20.06], [-6.19, 4.88, 21.51], [-8.96, 3.44, 21.51], [-8.3, 0.03, 22.22], [-11.07, 2.74, 22.22], [-10.41, 0.65, 22.84], [-7.64, 2.12, 22.84], [-7.64, 4.88, 24.32], [-10.4, 3.42, 24.31], [-11.08, 5.49, 24.92], [-8.31, 2.81, 24.95], [-8.96, 0.65, 25.63], [-6.18, 2.1, 25.62], [-6.2, 4.81, 27.19], [-9.01, 3.47, 27.2], [-8.32, 5.53, 27.89], [-11.11, 2.72, 27.86], [-10.35, 0.71, 28.36], [-7.42, 1.99, 28.41], [-2.03, 4.84, 7.69], [-4.8, 3.47, 7.69], [-5.57, 5.44, 8.37], [-2.8, 2.87, 8.37], [-3.44, 0.67, 8.88], [-0.67, 2.1, 8.88], [-0.67, 4.87, 10.44], [-3.44, 3.44, 10.44], [-2.77, 0.04, 11.14], [-5.54, 2.73, 11.14], [-4.86, 0.66, 11.73], [-2.09, 2.11, 11.73], [-2.1, 4.89, 13.18], [-4.87, 3.43, 13.18], [-5.54, 5.52, 13.79], [-2.77, 2.8, 13.79], [-3.42, 0.66, 14.51], [-0.65, 2.11, 14.51], [-0.65, 4.88, 15.96], [-3.42, 3.44, 15.96], [-2.77, 0.03, 16.67], [-5.54, 2.74, 16.67], [-4.87, 0.65, 17.29], [-2.1, 2.12, 17.29], [-2.1, 4.89, 18.73], [-4.87, 3.43, 18.73], [-5.54, 5.52, 19.34], [-2.77, 2.8, 19.34], [-3.42, 0.66, 20.06], [-0.65, 2.11, 20.06], [-0.65, 4.88, 21.51], [-3.42, 3.44, 21.51], [-2.77, 0.03, 22.22], [-5.54, 2.74, 22.22], [-4.87, 0.65, 22.84], [-2.1, 2.12, 22.84], [-2.1, 4.89, 24.25], [-4.88, 3.42, 24.29], [-5.54, 5.49, 24.92], [-2.77, 2.82, 24.87], [-3.41, 0.67, 25.56], [-0.64, 2.1, 25.5], [-0.69, 4.79, 26.99], [-3.44, 3.51, 27.08], [-2.66, 0.04, 27.78], [-5.47, 2.73, 27.85], [-4.61, 0.67, 28.3], [-1.91, 2.17, 28.2], [-13.1, 4.84, 7.69], [-15.87, 3.47, 7.69], [-0.03, 5.44, 8.37], [-13.88, 2.87, 8.37], [-14.51, 0.67, 8.88], [-11.75, 2.1, 8.88], [-11.75, 4.87, 10.44], [-14.52, 3.44, 10.44], [-13.85, 0.04, 11.14], [-0.01, 2.73, 11.14], [-15.94, 0.66, 11.73], [-13.17, 2.11, 11.73], [-13.18, 4.89, 13.18], [-15.95, 3.43, 13.18], [-16.61, 5.52, 13.79], [-13.84, 2.8, 13.79], [-14.5, 0.66, 14.51], [-11.73, 2.11, 14.51], [-11.73, 4.88, 15.96], [-14.5, 3.44, 15.96], [-13.84, 0.03, 16.67], [-16.61, 2.74, 16.67], [-15.95, 0.65, 17.29], [-13.18, 2.12, 17.29], [-13.18, 4.89, 18.73], [-15.95, 3.43, 18.73], [-16.61, 5.52, 19.34], [-13.84, 2.8, 19.34], [-14.5, 0.66, 20.06], [-11.73, 2.11, 20.06], [-11.73, 4.88, 21.51], [-14.5, 3.44, 21.51], [-13.84, 0.03, 22.22], [-16.61, 2.74, 22.22], [-15.95, 0.65, 22.84], [-13.18, 2.12, 22.84], [-13.15, 4.89, 24.27], [-15.93, 3.43, 24.24], [-16.61, 5.49, 24.84], [-13.84, 2.84, 24.87], [-14.48, 0.69, 25.53], [-11.73, 2.1, 25.6], [-11.79, 4.8, 27.16], [-14.55, 3.57, 27.03], [-13.85, 0.09, 27.8], [-16.56, 2.74, 27.68], [-15.91, 0.67, 28.06], [-13.2, 2.12, 28.25], [-15.49, 5.01, 42.71], [-0.53, 4.12, 40.2], [-15.48, 3.2, 38.97], [-15.49, 5.04, 37.69], [-0.53, 4.15, 35.21], [-15.49, 5.02, 32.7], [-15.47, 3.22, 31.43], [-0.63, 4.12, 30.05], [-2.2, 5.01, 42.71], [-3.86, 4.12, 40.2], [-2.19, 3.2, 38.97], [-2.19, 5.04, 37.69], [-3.86, 4.15, 35.21], [-2.18, 4.99, 32.75], [-2.21, 3.2, 31.44], [-3.88, 4.14, 30.08], [-0.54, 2.24, 42.71], [-2.19, 1.35, 40.2], [-0.53, 0.42, 38.97], [-0.53, 2.27, 37.69], [-2.19, 1.38, 35.21], [-0.51, 2.28, 32.7], [-0.51, 0.4, 31.42], [-2.26, 1.25, 30.4], [-5.52, 5.01, 42.71], [-7.18, 4.12, 40.2], [-5.52, 3.2, 38.97], [-5.52, 5.04, 37.69], [-7.18, 4.15, 35.21], [-5.52, 5.03, 32.77], [-5.53, 3.24, 31.54], [-7.2, 4.07, 30.16], [-3.86, 2.24, 42.71], [-5.52, 1.35, 40.2], [-3.85, 0.42, 38.97], [-3.85, 2.27, 37.69], [-5.52, 1.38, 35.21], [-3.86, 2.29, 32.75], [-3.9, 0.37, 31.53], [-5.59, 1.41, 30.39], [-8.84, 5.01, 42.71], [-10.5, 4.12, 40.2], [-8.84, 3.2, 38.97], [-8.84, 5.04, 37.69], [-10.5, 4.15, 35.21], [-8.84, 5.01, 32.78], [-8.84, 3.21, 31.47], [-10.43, 4.15, 30.15], [-7.18, 2.24, 42.71], [-8.84, 1.35, 40.2], [-7.18, 0.42, 38.97], [-7.18, 2.27, 37.69], [-8.84, 1.38, 35.21], [-7.2, 2.28, 32.79], [-7.19, 0.37, 31.53], [-8.82, 1.3, 30.37], [-12.17, 5.01, 42.71], [-13.83, 4.12, 40.2], [-12.16, 3.2, 38.97], [-12.16, 5.04, 37.69], [-13.82, 4.15, 35.21], [-12.16, 5.01, 32.75], [-12.12, 3.18, 31.44], [-13.76, 4.06, 30.14], [-10.51, 2.24, 42.71], [-12.16, 1.35, 40.2], [-10.5, 0.42, 38.97], [-10.5, 2.27, 37.69], [-12.16, 1.38, 35.21], [-10.5, 2.27, 32.76], [-10.48, 0.37, 31.57], [-12.09, 1.29, 30.28], [-13.83, 2.24, 42.71], [-15.49, 1.35, 40.2], [-13.82, 0.42, 38.97], [-13.82, 2.27, 37.69], [-15.49, 1.38, 35.21], [-13.8, 2.26, 32.73], [-13.79, 0.37, 31.48], [-15.4, 1.36, 30.28]], "relaxed_positions_A": [[-7.56, 4.84, 7.69], [-10.33, 3.47, 7.69], [-11.11, 5.44, 8.37], [-8.34, 2.87, 8.37], [-8.97, 0.67, 8.88], [-6.21, 2.1, 8.88], [-6.21, 4.87, 10.44], [-8.98, 3.44, 10.44], [-8.31, 0.04, 11.14], [-11.08, 2.73, 11.14], [-10.4, 0.66, 11.73], [-7.63, 2.11, 11.73], [-7.64, 4.89, 13.18], [-10.41, 3.43, 13.18], [-11.07, 5.52, 13.79], [-8.3, 2.8, 13.79], [-8.96, 0.66, 14.51], [-6.19, 2.11, 14.51], [-6.19, 4.88, 15.96], [-8.96, 3.44, 15.96], [-8.3, 0.03, 16.67], [-11.07, 2.74, 16.67], [-10.41, 0.65, 17.29], [-7.64, 2.12, 17.29], [-7.64, 4.89, 18.73], [-10.41, 3.43, 18.73], [-11.07, 5.52, 19.34], [-8.3, 2.8, 19.34], [-8.96, 0.66, 20.06], [-6.19, 2.11, 20.06], [-6.19, 4.88, 21.51], [-8.96, 3.44, 21.51], [-8.3, 0.03, 22.22], [-11.07, 2.74, 22.22], [-10.41, 0.65, 22.84], [-7.64, 2.12, 22.84], [-7.64, 4.88, 24.31], [-10.4, 3.42, 24.3], [-11.08, 5.5, 24.91], [-8.31, 2.8, 24.93], [-8.96, 0.65, 25.63], [-6.18, 2.09, 25.61], [-6.2, 4.82, 27.16], [-8.99, 3.47, 27.2], [-8.32, 5.56, 27.88], [-11.11, 2.7, 27.84], [-10.38, 0.69, 28.35], [-7.47, 2.04, 28.4], [-2.03, 4.84, 7.69], [-4.8, 3.47, 7.69], [-5.57, 5.44, 8.37], [-2.8, 2.87, 8.37], [-3.44, 0.67, 8.88], [-0.67, 2.1, 8.88], [-0.67, 4.87, 10.44], [-3.44, 3.44, 10.44], [-2.77, 0.04, 11.14], [-5.54, 2.73, 11.14], [-4.86, 0.66, 11.73], [-2.09, 2.11, 11.73], [-2.1, 4.89, 13.18], [-4.87, 3.43, 13.18], [-5.54, 5.52, 13.79], [-2.77, 2.8, 13.79], [-3.42, 0.66, 14.51], [-0.65, 2.11, 14.51], [-0.65, 4.88, 15.96], [-3.42, 3.44, 15.96], [-2.77, 0.03, 16.67], [-5.54, 2.74, 16.67], [-4.87, 0.65, 17.29], [-2.1, 2.12, 17.29], [-2.1, 4.89, 18.73], [-4.87, 3.43, 18.73], [-5.54, 5.52, 19.34], [-2.77, 2.8, 19.34], [-3.42, 0.66, 20.06], [-0.65, 2.11, 20.06], [-0.65, 4.88, 21.51], [-3.42, 3.44, 21.51], [-2.77, 0.03, 22.22], [-5.54, 2.74, 22.22], [-4.87, 0.65, 22.84], [-2.1, 2.12, 22.84], [-2.1, 4.88, 24.26], [-4.88, 3.42, 24.28], [-5.55, 5.5, 24.91], [-2.78, 2.8, 24.87], [-3.41, 0.66, 25.57], [-0.64, 2.08, 25.52], [-0.68, 4.77, 27.03], [-3.44, 3.48, 27.1], [-2.7, 0.02, 27.77], [-5.49, 2.72, 27.83], [-4.68, 0.67, 28.28], [-1.97, 2.08, 28.17], [-13.1, 4.84, 7.69], [-15.87, 3.47, 7.69], [-0.03, 5.44, 8.37], [-13.88, 2.87, 8.37], [-14.51, 0.67, 8.88], [-11.75, 2.1, 8.88], [-11.75, 4.87, 10.44], [-14.52, 3.44, 10.44], [-13.85, 0.04, 11.14], [-0.01, 2.73, 11.14], [-15.94, 0.66, 11.73], [-13.17, 2.11, 11.73], [-13.18, 4.89, 13.18], [-15.95, 3.43, 13.18], [-16.61, 5.52, 13.79], [-13.84, 2.8, 13.79], [-14.5, 0.66, 14.51], [-11.73, 2.11, 14.51], [-11.73, 4.88, 15.96], [-14.5, 3.44, 15.96], [-13.84, 0.03, 16.67], [-16.61, 2.74, 16.67], [-15.95, 0.65, 17.29], [-13.18, 2.12, 17.29], [-13.18, 4.89, 18.73], [-15.95, 3.43, 18.73], [-16.61, 5.52, 19.34], [-13.84, 2.8, 19.34], [-14.5, 0.66, 20.06], [-11.73, 2.11, 20.06], [-11.73, 4.88, 21.51], [-14.5, 3.44, 21.51], [-13.84, 0.03, 22.22], [-16.61, 2.74, 22.22], [-15.95, 0.65, 22.84], [-13.18, 2.12, 22.84], [-13.16, 4.89, 24.27], [-15.93, 3.43, 24.25], [-16.62, 5.49, 24.84], [-13.84, 2.82, 24.87], [-14.49, 0.68, 25.55], [-11.73, 2.1, 25.6], [-11.78, 4.8, 27.14], [-14.55, 3.54, 27.08], [-13.85, 0.08, 27.78], [-16.59, 2.69, 27.7], [-15.91, 0.65, 28.13], [-13.2, 2.11, 28.28], [-15.47, 5.05, 42.79], [-0.51, 4.16, 40.28], [-15.46, 3.24, 39.05], [-15.46, 5.08, 37.77], [-0.51, 4.19, 35.29], [-15.47, 5.07, 32.78], [-15.46, 3.26, 31.55], [-0.57, 4.16, 30.14], [-2.17, 5.05, 42.79], [-3.83, 4.16, 40.28], [-2.17, 3.24, 39.05], [-2.17, 5.08, 37.77], [-3.83, 4.19, 35.29], [-2.16, 5.05, 32.83], [-2.18, 3.26, 31.53], [-3.87, 4.16, 30.14], [-0.51, 2.28, 42.79], [-2.17, 1.39, 40.28], [-0.51, 0.46, 39.05], [-0.51, 2.31, 37.77], [-2.17, 1.42, 35.29], [-0.5, 2.32, 32.79], [-0.51, 0.44, 31.52], [-2.23, 1.32, 30.44], [-5.5, 5.05, 42.79], [-7.16, 4.16, 40.28], [-5.49, 3.24, 39.05], [-5.49, 5.08, 37.77], [-7.15, 4.19, 35.29], [-5.5, 5.06, 32.82], [-5.5, 3.25, 31.62], [-7.14, 4.1, 30.2], [-3.83, 2.28, 42.79], [-5.49, 1.39, 40.28], [-3.83, 0.46, 39.05], [-3.83, 2.31, 37.77], [-5.49, 1.42, 35.29], [-3.82, 2.33, 32.83], [-3.87, 0.41, 31.59], [-5.54, 1.41, 30.43], [-8.82, 5.05, 42.79], [-10.48, 4.16, 40.28], [-8.81, 3.24, 39.05], [-8.81, 5.08, 37.77], [-10.48, 4.19, 35.29], [-8.82, 5.05, 32.83], [-8.8, 3.24, 31.54], [-10.41, 4.17, 30.2], [-7.16, 2.28, 42.79], [-8.82, 1.39, 40.28], [-7.15, 0.46, 39.05], [-7.15, 2.31, 37.77], [-8.82, 1.42, 35.29], [-7.17, 2.31, 32.85], [-7.16, 0.41, 31.59], [-8.81, 1.32, 30.4], [-12.14, 5.05, 42.79], [-13.8, 4.16, 40.28], [-12.14, 3.24, 39.05], [-12.14, 5.08, 37.77], [-13.8, 4.19, 35.29], [-12.13, 5.05, 32.82], [-12.12, 3.22, 31.53], [-13.77, 4.11, 30.23], [-10.48, 2.28, 42.79], [-12.14, 1.39, 40.28], [-10.48, 0.46, 39.05], [-10.48, 2.31, 37.77], [-12.14, 1.42, 35.29], [-10.47, 2.31, 32.81], [-10.47, 0.4, 31.62], [-12.08, 1.33, 30.33], [-13.8, 2.28, 42.79], [-15.46, 1.39, 40.28], [-13.8, 0.46, 39.05], [-13.8, 2.31, 37.77], [-15.46, 1.42, 35.29], [-13.79, 2.3, 32.81], [-13.78, 0.42, 31.55], [-15.42, 1.39, 30.34]], "largest_force_eV_per_A": 0.033}, "run_times": ["structure search with the learned potential PET-MAD and D3 (224 atoms): 525 s on 16 vCPUs (AMD EPYC).", "r²SCAN+rVV10 potentials and edges of a bulk crystal in our DFT code (12 atoms): 11 s on 16 vCPUs (Intel Xeon).", "HSE06 band edges of a bulk crystal in our DFT code (12 atoms): 16 s on 16 vCPUs (AMD EPYC).", "r²SCAN+rVV10 relaxation of a slab in our DFT code, 3 runs (80 to 224 atoms): 163 to 1,282 s each on 16 vCPUs (Intel Xeon).", "r²SCAN+rVV10 single point of a slab in our DFT code (224 atoms): 286 s on 60 vCPUs (AMD EPYC).", "r²SCAN+rVV10 single point of a slab in our DFT code, 2 runs (80 to 144 atoms): 168 to 408 s each on 16 vCPUs (Intel Xeon)."]}